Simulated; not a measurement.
{"property": "how strain changes a point defect's energies", "host": "zinc-blende BN", "formula": "BN", "defect": "C on a site of N paired with O on a site of N", "symbol": "C_N–O_N", "method": "Plane-wave PAW DFT, in a supercell of 256 sites with one k-point away from Γ, Gaussian smearing of 0.01 eV and no symmetry, at 0 K and without vibrations, dispersion or spin–orbit coupling. Each charge starts from its own lowest site, structure and spin, which a search of many sites, rebonded shapes and random moves had found in r²SCAN and HSE06, without strain and with an older build. HSE06 relaxed the atoms to 0.005 eV/Å without strain, and to 0.01 at each strain of the series. DD-r²SCAN and r²SCAN each moved the atoms again, without strain. Each method has its own lattice and elastic constants, and its cutoff's middle is 510 eV in HSE06, 570 eV in DD-r²SCAN and 570 eV in r²SCAN. DD-r²SCAN is a dielectric-dependent global hybrid on r²SCAN, whose 22.4% of exact exchange is the inverse of r²SCAN's optical permittivity. G₀W₀ gives only the slope of the host's gap, on r²SCAN's orbitals and lattice and among 6×6×6 k-points. Each relaxed cell was searched for lower electronic states, with an open shell's net spin held. A strained one starts from the unstrained structure and magnetic order, so another form may come lower under strain. Dipoles come from the stress less the perfect supercell's, averaged over the defect's own symmetry. Charged formation energies have Kumagai and Oba's correction, with r²SCAN's static permittivity and its slope in the strain. Their dipoles take the band edge's own slope, in place of the program's estimated offset.", "known_error": "Against measurements, and as a share of their mean size, HSE06 missed the volumes of 12 dopants in Si, Ge, GaAs and diamond by 20% on average, the pressure shifts of 16 levels in Si, Ge, GaAs and InP by 19%, and the traceless dipoles of 6 defects in Si and diamond by 26%, with every clear sign right. Most of those levels' shifts are largely the band's own. No other host was checked, and so no oxide or nitride.", "definitions": "Strain and stress are positive in tension. The conventional cell's a lies along x and its b in the plane of x and y, and tensors are listed as xx, yy, zz, yz, xz and xy. The elastic dipole is minus the formation energy's slope in the strain, with the atoms' chemical potentials fixed. The relaxation volume is that energy's slope in the pressure, where 1 Å³ is 6.24 meV/GPa. It's the crystal's change of volume at a fixed number of sites. An atom's listed neighbours are only its nearest, and may leave out bonds that are over about a tenth longer. A charged defect's values depend on where its electrons go, and have the Fermi level tied to the valence band's top unless they name the conduction band. Where a strain splits either edge, dipoles and slopes take its mean, while the series takes the highest valence state and the lowest conduction one. Under biaxial strain the crystal is a film on the named plane with a free face, and under uniaxial stress a bar along the named direction with free sides, both by linear elasticity. Slopes are for the printed orientation under each equivalent plane or direction. The series takes at each sign the one that lowers the energy most, as if the defect could turn. Each charge is oriented and turned by itself, so the difference of two charges' printed slopes needn't be a level's.", "notes": [], "host_crystal": {"space_group": "F-43m", "a_b_c_Å": {"HSE06": [3.596, 3.596, 3.596], "DD-r²SCAN": [3.592, 3.592, 3.592], "r²SCAN": [3.61, 3.61, 3.61]}, "volume_per_atom_Å3": {"HSE06": 5.81, "DD-r²SCAN": 5.79, "r²SCAN": 5.88}, "bulk_modulus_GPa": {"HSE06": 404, "DD-r²SCAN": 411, "r²SCAN": 390}, "elastic_constants_in_HSE06_GPa": {"C11": 841, "C12": 186, "C44": 482}, "band_gap_eV": {"HSE06": 5.8, "DD-r²SCAN": 6.7, "r²SCAN": 5.0}, "gap_under_pressure_meV_per_GPa": {"HSE06": 3.3, "DD-r²SCAN": 3.8, "r²SCAN": 3.3, "G₀W₀": 5.0}, "dipole_to_add_per_unit_charge_for_the_conduction_band_in_HSE06_eV": [1.3, 1.3, 1.3, 0.0, 0.0, 0.0]}, "states": [{"charge": 1, "net_spin_μB": 1, "structure_in_HSE06": {"point_group_within_0.04_Å": "1", "in_words": "One O has 4 B at 1.61 to 1.66 Å, and lies on a site of N, which in the perfect crystal has 4 neighbours at a mean 1.56 Å. One C has 3 B at 1.53 to 1.57 Å and 1 B at 1.73 Å, and lies on a site of N, which in the perfect crystal has 4 neighbours at a mean 1.56 Å. The largest moments, in μB, are 0.33 on C and 0.12 on B.", "nearest_atoms_Å": ["O -0.89 -0.03 -0.93", "C 0.89 0.03 0.93", "B 0.07 0.94 0.02", "B 1.87 0.89 1.80", "B 0.03 -0.97 1.80", "B -1.81 0.91 -1.85", "B 0.07 -0.96 -1.85", "B -1.81 -0.97 0.04", "B 1.89 -0.99 -0.05"]}, "Bader_charges_and_volumes_in_HSE06": "O -1.57 e and 9.1 Å³; C -2.14 e and 10.7 Å³; the perfect host's B +2.24 e and 1.5 Å³; the perfect host's N -2.24 e and 10.1 Å³", "elastic_dipole_eV": {"HSE06": [6.0, 8.1, 4.8, -1.2, 1.9, 0.7], "DD-r²SCAN": [6.3, 8.1, 5.2, -1.2, 1.6, 0.6], "r²SCAN": [5.1, 8.8, 4.2, -0.7, 2.6, 0.7]}, "relaxation_volume_Å3": {"HSE06": 2.5, "DD-r²SCAN": 2.6, "r²SCAN": 2.5}, "relaxation_volume_with_the_Fermi_level_at_the_conduction_band_Å3": {"HSE06": 3.0, "DD-r²SCAN": 3.2, "r²SCAN": 3.0}, "slopes_of_the_formation_energy": {"meV_per_%_of_biaxial_strain": {"(0 0 1)": {"HSE06": -119, "DD-r²SCAN": -121, "r²SCAN": -122}, "(0 1 0)": {"HSE06": -73, "DD-r²SCAN": -81, "r²SCAN": -55}, "(1 0 0)": {"HSE06": -103, "DD-r²SCAN": -106, "r²SCAN": -108}}, "meV_per_%_of_strain_under_uniaxial_stress": {"[1 1 0]": {"HSE06": -67, "DD-r²SCAN": -67, "r²SCAN": -68}, "[1 -1 0]": {"HSE06": -53, "DD-r²SCAN": -55, "r²SCAN": -54}, "[1 0 -1]": {"HSE06": -18, "DD-r²SCAN": -25, "r²SCAN": -2}, "[0 1 1]": {"HSE06": -40, "DD-r²SCAN": -42, "r²SCAN": -48}, "[0 1 -1]": {"HSE06": -64, "DD-r²SCAN": -65, "r²SCAN": -61}, "[1 0 1]": {"HSE06": -56, "DD-r²SCAN": -57, "r²SCAN": -53}}}}, {"charge": 0, "net_spin_μB": 0, "structure_in_HSE06": {"point_group_within_0.04_Å": "m", "in_words": "One O has 4 B at 1.58 to 1.73 Å, and lies on a site of N, which in the perfect crystal has 4 neighbours at a mean 1.56 Å. One C has 4 B at 1.52 to 1.56 Å, and lies on a site of N, which in the perfect crystal has 4 neighbours at a mean 1.56 Å.", "nearest_atoms_Å": ["O -0.92 -0.01 -0.92", "C 0.92 0.01 0.92", "B 0.09 0.98 0.09", "B 1.82 -0.88 0.02", "B 0.02 -0.88 1.82", "B 1.82 0.91 1.82", "B -1.82 0.93 -1.82", "B 0.06 -0.94 -1.81", "B -1.81 -0.94 0.06"]}, "Bader_charges_and_volumes_in_HSE06": "O -1.57 e and 9.2 Å³; C -2.60 e and 11.1 Å³", "elastic_dipole_eV": {"HSE06": [5.4, 5.9, 5.4, 0.6, 0.5, 0.6], "DD-r²SCAN": [5.5, 6.0, 5.5, 0.6, 0.6, 0.6], "r²SCAN": [5.4, 5.9, 5.4, 0.7, 0.6, 0.7]}, "relaxation_volume_Å3": {"HSE06": 2.2, "DD-r²SCAN": 2.2, "r²SCAN": 2.3}, "slopes_of_the_formation_energy": {"meV_per_%_of_biaxial_strain": {"(0 0 1), (1 0 0)": {"HSE06": -89, "DD-r²SCAN": -92, "r²SCAN": -91}, "(0 1 0)": {"HSE06": -82, "DD-r²SCAN": -84, "r²SCAN": -84}}, "meV_per_%_of_strain_under_uniaxial_stress": {"[1 1 0], [0 1 1]": {"HSE06": -51, "DD-r²SCAN": -53, "r²SCAN": -52}, "[1 -1 0], [0 1 -1]": {"HSE06": -39, "DD-r²SCAN": -40, "r²SCAN": -39}, "[1 0 -1]": {"HSE06": -37, "DD-r²SCAN": -37, "r²SCAN": -36}, "[1 0 1]": {"HSE06": -46, "DD-r²SCAN": -48, "r²SCAN": -48}}}}], "levels": [{"transition": "(+1/0)", "notes": ["In r²SCAN it lies outside the gap."], "above_the_valence_band_eV": {"HSE06": 0.27, "DD-r²SCAN": 0.66, "r²SCAN": -0.1}, "growth_of_its_distance_from_the_valence_band_meV_per_GPa": {"HSE06": -2, "DD-r²SCAN": -2, "r²SCAN": -1}, "growth_of_its_distance_from_the_conduction_band_meV_per_GPa": {"HSE06": 5, "DD-r²SCAN": 6, "r²SCAN": 4}}], "agreement_of_the_methods": "Each of the defect's volumes and slopes has 3 methods. Of the 19 that aren't close to zero, they agree on every sign, and their range is a median 4% of the largest size.", "series_in_HSE06": {"hydrostatic_pressure": {"volume_change_%": [-1.5, 0.0, 1.5], "pressure_GPa": [6.24, 0.0, -5.89], "band_gap_eV": [5.824, 5.805, 5.784], "charge_+1": {"change_in_formation_energy_meV": [94, 0, -95], "the_same_at_the_conduction_band_meV": [114, 0, -116], "mean_distance_from_O_to_its_4_nearest_B_Å": [1.621, 1.631, 1.642], "mean_distance_from_C_to_its_3_nearest_B_Å": [1.551, 1.557, 1.564]}, "charge_0": {"change_in_formation_energy_meV": [83, 0, -84], "mean_distance_from_O_to_its_4_nearest_B_Å": [1.625, 1.636, 1.647], "mean_distance_from_C_to_its_4_nearest_B_Å": [1.54, 1.547, 1.553]}, "(+1/0)_above_the_valence_band_eV": [0.263, 0.275, 0.286]}, "biaxial_strain_on_(0 0 1)_unless_another_is_named": {"strain_%": [-2.0, -1.0, 0.0, 1.0, 2.0], "stress_GPa": [-20.32, -9.8, 0.0, 9.12, 17.6], "volume_change_per_unit_strain": 1.56, "band_gap_eV": [5.566, 5.687, 5.805, 5.522, 5.257], "rise_of_the_valence_top_beyond_its_mean_slope_meV": [110, 52, 0, 95, 186], "what_spin–orbit_coupling_would_add_to_that_rise_meV": [-1, -1, 0, -8, -7], "charge_+1": {"plane": ["(0 1 0)", "(0 1 0)", null, "(0 0 1)", "(0 0 1)"], "change_in_formation_energy_meV": [181, 104, 0, -33, -86], "the_same_at_the_conduction_band_meV": [-58, -14, 0, -316, -633], "mean_distance_from_O_to_its_4_nearest_B_Å": [1.612, 1.622, 1.631, 1.643, 1.655], "mean_distance_from_C_to_its_3_nearest_B_Å": [1.563, 1.561, 1.557, 1.567, 1.577]}, "charge_0": {"plane": ["(0 1 0)", "(0 1 0)", null, "(0 0 1)", "(0 0 1)"], "change_in_formation_energy_meV": [157, 80, 0, -91, -187], "mean_distance_from_O_to_its_4_nearest_B_Å": [1.614, 1.625, 1.636, 1.648, 1.659], "mean_distance_from_C_to_its_4_nearest_B_Å": [1.533, 1.54, 1.547, 1.554, 1.561]}, "(+1/0)_above_the_valence_band_eV": [0.251, 0.251, 0.275, 0.217, 0.173]}, "uniaxial_stress_along_[1 1 0]_unless_another_is_named": {"strain_%": [-1.0, 0.0, 1.0], "stress_GPa": [-9.84, 0.0, 9.25], "volume_change_per_unit_strain": 0.79, "band_gap_eV": [5.718, 5.805, 5.655], "rise_of_the_valence_top_beyond_its_mean_slope_meV": [53, 0, 47], "what_spin–orbit_coupling_would_add_to_that_rise_meV": [-7, 0, -7], "charge_+1": {"direction": ["[1 0 -1]", null, "[1 1 0]"], "change_in_formation_energy_meV": [52, 0, -21], "the_same_at_the_conduction_band_meV": [-34, 0, -171], "mean_distance_from_O_to_its_4_nearest_B_Å": [1.628, 1.631, 1.637], "mean_distance_from_C_to_its_3_nearest_B_Å": [1.564, 1.557, 1.564]}, "charge_0": {"direction": ["[1 0 -1]", null, "[1 1 0]"], "change_in_formation_energy_meV": [35, 0, -54], "mean_distance_from_O_to_its_4_nearest_B_Å": [1.632, 1.636, 1.643], "mean_distance_from_C_to_its_4_nearest_B_Å": [1.542, 1.547, 1.55]}, "(+1/0)_above_the_valence_band_eV": [0.258, 0.275, 0.242]}}, "run_times": ["HSE06 relaxation and search for lower states of the perfect supercell, in the DFT code (256 atoms): 29 s on one H200.", "HSE06 relaxation and search for lower states, in the DFT code, 2 runs (256 atoms): 33 to 61 s each on one H100.", "HSE06 relaxations and searches for lower states under strain of the perfect supercell, in the DFT code (256 atoms): 44 s on one H100.", "HSE06 relaxations and searches for lower states under strain of the perfect supercell, in the DFT code, 4 runs (256 atoms): 43 to 103 s each on one H200.", "HSE06 relaxations and searches for lower states under strain, in the DFT code, 2 runs (256 atoms): 171 to 225 s each on one H100.", "DD-r²SCAN relaxation and search for lower states of the perfect supercell, in the DFT code (256 atoms): 29 s on one H200.", "DD-r²SCAN relaxation and search for lower states, in the DFT code, 2 runs (256 atoms): 39 to 41 s each on one H100.", "r²SCAN relaxation and search for lower states of the perfect supercell, in the DFT code (256 atoms): 100 s on 8 vCPUs (AMD EPYC).", "r²SCAN relaxation and search for lower states, in the DFT code, 2 runs (256 atoms): 133 to 682 s each on 8 vCPUs (AMD EPYC, Intel Xeon)."]}